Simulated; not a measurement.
{"formula": "SrGe2P2", "space_group": "P4_2mc", "property": "effective masses", "method": {"name": "r²SCAN without spin–orbit coupling or phonons, as the bare bands' conductivity masses, averaged over each edge's carriers at 300 K", "program": "The DFT code and BoltzTraP2 26.3.1", "known_error": "In our tests against HSE06 with spin–orbit coupling, r²SCAN's mean masses were 8% off for the electrons of 12 semiconductors and 13% off for the holes of nine, which were mostly too light."}, "notes": ["A carrier's mass is the harmonic mean over directions.", "The distance to the next band is the least at one k-point, among the states within 0.1 eV of the edge.", "Coordinates of k are in the reciprocal axes of the conventional cell."], "structure": {"cell": {"a": 7.532, "c": 8.321}, "sites": [["Sr", "2a", 0, 0, 0], ["Sr", "2c", 0, 0.5, 0.0297], ["Ge", "4e", 0.1655, 0.5, 0.6195], ["Ge", "4e", 0.3301, 0.5, 0.3674], ["P", "8f", 0.2302, 0.2433, 0.7603]], "relaxed_in": "r²SCAN", "starting_structure": "a guess, made by putting other elements into another crystal's structure, and relaxing or resizing it with learned potentials"}, "values": {"electron_mass_mₑ": 0.42, "electron_masses_by_direction_mₑ": {"in the ab plane": 0.31, "along c": 1.3}, "electron_density_of_states_mass_mₑ": 1.7, "effective_density_of_conduction_states_at_300_K_per_cm3": 5.4e+19, "conduction_bottom_at": "near k = (0.5, 0, 0.37)", "distance_to_the_next_conduction_band_eV": 0.17, "hole_mass_mₑ": 0.36, "hole_masses_by_direction_mₑ": {"in the ab plane": 0.35, "along c": 0.37}, "hole_density_of_states_mass_mₑ": 0.34, "effective_density_of_valence_states_at_300_K_per_cm3": 5e+18, "valence_top_at": "Γ", "distance_to_the_next_valence_band_eV": 0.93}, "ground_state": {"method": "r²SCAN", "program": "dft", "energy_above_hull_meV_per_atom": 21, "magnetic_order": "none"}, "notes_on_the_results": {"notes": ["The conduction band comes within 0.02 eV of its bottom at a point near k = (0.33, 0, 0) too.", "The remaining notes are on the crystal's structure and ground state.", "At its size, the gap in r²SCAN is typically 20 to 40% too narrow, by our tests, and can be under half the real one."]}, "run_times": {"this_property": ["r²SCAN single point with band energies, 6 runs (20 atoms, 48 k-points): from 15 s (bands at 20 k-points) to 68 s (bands at 320 k-points) on 16 vCPUs (AMD EPYC), summing to 5.1 min.", "r²SCAN single point with band energies (20 atoms, 48 k-points, bands at 1 k-point): 29 s on 4 vCPUs (AMD EPYC).", "BoltzTraP2, band interpolation and Boltzmann transport (20 atoms, 3 bands, 598 irreducible k-points): 9 s on 4 vCPUs (AMD EPYC).", "Together these used 85 vCPU-minutes."]}}